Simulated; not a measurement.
{"material": "F-43m CdSe(100) on I-42m Cu₂ZnSiTe₄(001)", "family": "junctions of semiconductors and insulators", "design": {"substrate": "Cu2ZnSiTe4", "film": "CdSe F-43m", "fit": 1}, "method": "One abrupt interface between two stoichiometric slabs in vacuum, at 0 K, with the film strained to the substrate. Indices are on the axes of each space group's standard setting. Each crystal was relaxed beforehand in r²SCAN+rVV10 in VASP. The learned potential PET-MAD ranked its faces and endings, and with D3 chose the arrangement, and but for magnetic metals and some other magnets set the film's thinning and inner displacements and each slab's far face, which DFT holds as they are. r²SCAN+rVV10 in our DFT code (PAW, 480 eV, dipole correction) relaxed up to 6 Å on each side of the interface, and the same atoms of each slab alone, for up to three pairs of endings. The values are those of the pair with the highest work of separation less the cost of its two cuts, which is the potential's less what the bare slabs gain in DFT. Band edges are those of the unstrained bulk crystals in HSE06, plus any spin–orbit shift from r²SCAN in VASP, lined up by the atoms' potentials in each slab's middle, and followed to the interface along any field there.", "check_against_measurements": {"summary": "The valence offsets were compared with published measurements on 103 pairs, whatever face was measured, and the conduction offsets on 40, many of them derived from measured gaps. They were 0.91 and 0.93 eV off (root mean square). Half of the valence offsets were within 0.38 eV, but 19 missed by over 1 eV, and the worst by 3.9 eV. Sorted afterwards, those with a face that is said to be made neutral by a partly filled plane, or with a warning of a field, did no better than predicting no change, and those with a gap of over 6 eV were about 1.2 eV off. The work and the dipole are unchecked. About a fifth of the library was added after this comparison: most of its magnets, ordered alloys and semimetals, every crystal of over 24 atoms, and those with Pr, Nd or a noble gas.", "properties": {"valence offset": {"bar": "missed, with a mean error in a change of 0.92 eV, against a bar of 0.35 and 1.76 for predicting no change", "least_change_taken_as_resolved": "0.95 eV"}, "conduction offset": {"bar": "missed, with a mean error in a change of 0.70 eV, against a bar of 0.35 and 1.42 for predicting no change", "least_change_taken_as_resolved": "0.95 eV"}}}, "warnings": ["Nothing tests how far the two crystals would react in time, or whether this interface could be grown. Other faces, endings or oxygen contents can give very different values."], "caution": "Some of these results are doubtful; see the notes after them.", "substrate": {"formula": "Cu2ZnSiTe4", "space_group": "I-42m", "lattice_lengths_A": [5.952, 5.952, 11.845], "face": "(001)", "cells_in_the_ending": 1, "outer_planes_before_relaxing": "Cu, Te₂ at 1.4 Å, ZnSi at 3.0 Å (the cut goes through a plane of Cu₂, and leaves it partly filled, with Cu)", "on_the_relaxed_bare_face": "each element's outermost atom lies at a depth of 0.0 Å for Cu, 0.2 Å for Te, 1.7 Å for Zn and 1.8 Å for Si", "hse06_gap_eV": 0.88, "r2scan_rvv10_gap_without_spin_orbit_coupling_eV": 0.5, "spin_orbit_coupling_included": true, "bare_ionisation_energy_eV": 4.71, "bare_electron_affinity_eV": 3.83}, "film": {"formula": "CdSe", "space_group": "F-43m", "lattice_lengths_A": [6.111, 6.111, 6.111], "face": "(100)", "cells_in_the_ending": 2, "outer_planes_before_relaxing": "Cd, Se₂ at 1.5 Å", "on_the_relaxed_bare_face": "each element's outermost atom lies at a depth of 0.0 Å for Cd and 0.2 Å for Se", "note": "The lattice lengths are the unstrained crystal's, and the bare levels the strained film's.", "hse06_gap_eV": 1.39, "r2scan_rvv10_gap_without_spin_orbit_coupling_eV": 1.01, "spin_orbit_coupling_included": true, "bare_ionisation_energy_eV": 5.72, "bare_electron_affinity_eV": 4.33}, "fit": "2 cells of CdSe(100) on 1 of Cu₂ZnSiTe₄(001), with [001] along [100], in 35.4 Å² and 64 atoms; the film is strained by −2.6% and −2.6% in the plane and +3.8% along its normal", "values": {"valence_offset_eV": -0.54, "conduction_offset_eV": -0.02, "work_of_separation_J_per_m2": 0.96, "shortest_distance_across_A": 2.39, "interface_dipole_eV": 0.48, "alignment": "between types I and II, as the two conduction edges are nearly level"}, "standard_errors": {}, "definitions": {"valence_offset_eV": "The film's valence edge less the substrate's.", "conduction_offset_eV": "The film's conduction edge less the substrate's.", "work_of_separation_J_per_m2": "The energy to part the interface into two relaxed slabs, with the film still strained.", "shortest_distance_across_A": "The shortest distance between an atom of the substrate and one of the film.", "interface_dipole_eV": "How far joining raises the film's levels against the substrate's, from where a common vacuum level puts them."}, "search": ["the learned potential PET-MAD, with D3's dispersion, relaxed 32 placings of 2 pairs of endings, and has a work of separation of 0.99 J/m² for this one", "Cu₂ZnSiTe₄ ends, before relaxing and in one cell of its face, in Cu, Te₂ at 1.4 Å, ZnSi at 3.0 Å (the cut goes through a plane of Cu₂, and leaves it partly filled, with Cu)", "CdSe(100) is made neutral by a partly filled outer plane, and ends, before relaxing and in 2 cells of its face, in Cd, Se₂ at 1.5 Å"], "other_endings": ["in the same DFT with CdSe ending in Se, Cd₂ at 1.5 Å, which ranks 0.81 J/m² behind: valence offset −1.71 eV, conduction offset −1.20 eV, dipole +0.69 eV and work of separation 0.45 J/m², with a bare ionisation energy of 7.11 eV for CdSe and Se–Cu nearest across (its joined cell's furthest atom, of Cu, moved 0.81 Å; less sure, for charge in r²SCAN's own bands and a rearranged bare slab)"], "bonding": "shortest distance across 2.39 Å (Se–Cu, the film's atom first); contacts within 1.17 times their covalent radii and 0.7 Å of both atoms' shortest: Se–Cu 5.6 per nm² at 2.39 Å, Cd–Te 5.6 per nm² at 2.86 Å", "structure": {"cell_A": [[5.952, 0.0, 0.0], [0.0, 5.952, 0.0], [0.0, 0.0, 60.48]], "symbols": "Cu Te Te Zn Si Te Te Cu Cu Te Te Zn Si Te Te Cu Cu Te Te Zn Si Te Te Cu Cu Te Te Zn Si Te Te Cu Cd Se Se Cd Cd Se Se Cd Cd Se Se Cd Cd Se Se Cd Cd Se Se Cd Cd Se Se Cd Cd Se Se Cd Cd Se Se Cd", "substrate_atoms": 32, "positions_from_the_learned_potential_A": [[2.96, 0.04, 7.05], [1.22, 4.36, 7.19], [4.75, 1.61, 7.18], [2.97, 2.97, 8.69], [5.95, 5.95, 8.76], [4.49, 4.51, 10.28], [1.46, 1.44, 10.29], [5.95, 2.98, 11.71], [2.98, 5.95, 11.71], [4.42, 1.54, 13.14], [1.54, 4.42, 13.14], [5.95, 5.95, 14.68], [2.98, 2.98, 14.68], [1.54, 1.54, 16.21], [4.42, 4.42, 16.21], [2.98, 5.95, 17.64], [5.95, 2.98, 17.64], [1.44, 4.51, 19.06], [4.51, 1.44, 19.06], [2.98, 2.98, 20.6], [5.95, 5.95, 20.6], [4.51, 4.51, 22.13], [1.44, 1.44, 22.13], [5.95, 2.98, 23.56], [2.98, 5.95, 23.56], [4.41, 1.53, 24.99], [1.55, 4.41, 24.99], [0.0, 5.95, 26.51], [2.98, 2.97, 26.54], [1.45, 1.6, 28.04], [4.51, 4.35, 28.04], [5.95, 2.97, 29.68], [0.01, 2.97, 53.43], [1.74, 1.25, 53.27], [4.24, 4.7, 53.28], [0.0, 5.95, 51.66], [2.98, 2.98, 51.66], [1.49, 4.46, 50.06], [4.48, 1.5, 50.06], [0.01, 2.97, 48.48], [2.99, 5.95, 48.48], [1.5, 1.48, 46.9], [4.48, 4.46, 46.9], [0.01, 5.95, 45.31], [2.99, 2.97, 45.31], [1.5, 4.46, 43.73], [4.48, 1.48, 43.73], [0.01, 2.97, 42.14], [2.99, 5.95, 42.14], [1.5, 1.48, 40.56], [4.48, 4.46, 40.56], [0.01, 5.95, 38.97], [2.99, 2.97, 38.97], [1.5, 4.46, 37.39], [4.48, 1.48, 37.39], [0.01, 2.97, 35.8], [2.99, 5.95, 35.8], [1.51, 1.49, 34.22], [4.45, 4.44, 34.22], [0.0, 5.95, 32.69], [2.98, 2.97, 32.6], [1.35, 4.37, 31.06], [4.61, 1.58, 31.06], [2.98, 5.95, 29.84]], "relaxed_positions_A": [[2.96, 0.04, 7.05], [1.22, 4.36, 7.19], [4.75, 1.61, 7.18], [2.97, 2.97, 8.69], [5.95, 5.95, 8.76], [4.49, 4.51, 10.28], [1.46, 1.44, 10.29], [5.95, 2.98, 11.71], [2.98, 5.95, 11.71], [4.42, 1.54, 13.14], [1.54, 4.42, 13.14], [5.95, 5.95, 14.68], [2.98, 2.98, 14.68], [1.54, 1.54, 16.21], [4.42, 4.42, 16.21], [2.98, 5.95, 17.64], [5.95, 2.98, 17.64], [1.44, 4.51, 19.06], [4.51, 1.44, 19.06], [2.98, 2.98, 20.6], [5.95, 5.95, 20.6], [4.51, 4.51, 22.13], [1.44, 1.44, 22.13], [5.95, 2.98, 23.56], [2.98, 5.95, 23.56], [4.41, 1.54, 24.98], [1.55, 4.41, 24.98], [0.0, 5.95, 26.5], [2.98, 2.97, 26.54], [1.45, 1.59, 28.04], [4.5, 4.35, 28.04], [5.95, 2.97, 29.65], [0.0, 2.97, 53.44], [1.73, 1.25, 53.28], [4.23, 4.7, 53.29], [-0.0, 5.95, 51.67], [2.98, 2.98, 51.67], [1.48, 4.46, 50.07], [4.47, 1.5, 50.07], [0.01, 2.97, 48.49], [2.98, 5.95, 48.49], [1.49, 1.48, 46.91], [4.47, 4.46, 46.91], [0.01, 5.95, 45.32], [2.98, 2.97, 45.32], [1.49, 4.46, 43.73], [4.47, 1.48, 43.73], [0.01, 2.97, 42.15], [2.98, 5.95, 42.15], [1.49, 1.48, 40.56], [4.47, 4.46, 40.56], [0.01, 5.95, 38.98], [2.98, 2.97, 38.98], [1.49, 4.46, 37.39], [4.47, 1.48, 37.39], [0.01, 2.97, 35.81], [2.98, 5.95, 35.81], [1.51, 1.49, 34.23], [4.45, 4.45, 34.23], [0.0, 5.95, 32.69], [2.98, 2.97, 32.6], [1.34, 4.36, 31.06], [4.62, 1.58, 31.06], [2.98, 5.95, 29.86]], "largest_force_eV_per_A": 0.018}, "notes_on_the_results": {"known_limit": "Our DFT code often warns that a k-mesh, which is shifted off Γ, lacks the crystal's symmetry. For 107 bulk crystals with that warning, the HSE06 gaps were within 0.1 eV of VASP's. Its effect on the slabs is untested. ", "warnings": ["Cu₂ZnSiTe₄'s bare levels, and so the dipole, are those of its partly filled plane, and may be far from a real surface's. So may the line-up, where the crystals hardly bond.", "CdSe's bare levels, and so the dipole, are those of its partly filled plane, and may be far from a real surface's. So may the line-up, where the crystals hardly bond.", "Alone, the slab of Cu₂ZnSiTe₄ has rearranged, moving an atom of Cu by 1.2 Å. Its bare levels are that slab's, and the work is measured against it.", "Alone, the slab of CdSe has rearranged, moving an atom of Cd by 1.4 Å. Its bare levels are that slab's, and the work is measured against it."]}, "run_times": ["structure search with the learned potential PET-MAD and D3 (64 atoms): 186 s on 16 vCPUs (AMD EPYC).", "r²SCAN+rVV10 potentials and edges of a bulk crystal in our DFT code, 2 runs (2 to 8 atoms): 6 to 8 s each on 16 vCPUs (AMD EPYC, Intel Xeon).", "HSE06 band edges of a bulk crystal in our DFT code, 2 runs (2 to 8 atoms): 11 to 17 s each on 16 vCPUs (AMD EPYC, Intel Xeon).", "r²SCAN+rVV10 relaxation of a slab in our DFT code, 5 runs (32 to 64 atoms): 27 to 460 s each on 16 vCPUs (AMD EPYC, Intel Xeon).", "r²SCAN+rVV10 single point of a slab in our DFT code, 5 runs (32 to 64 atoms): 25 to 216 s each on 16 vCPUs (AMD EPYC, Intel Xeon)."]}